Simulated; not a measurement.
{"material": "I-42d AgInTe₂(001) on I4/mmm CaO₂(001)", "family": "junctions of semiconductors and insulators", "design": {"substrate": "CaO2", "film": "AgInTe2", "fit": 1}, "method": "One abrupt interface between two stoichiometric slabs in vacuum, at 0 K, with the film strained to the substrate. Indices are on the axes of each space group's standard setting. Each crystal was relaxed beforehand in r²SCAN+rVV10 in VASP. The learned potential PET-MAD ranked its faces and endings, and with D3 chose the arrangement, and but for magnetic metals and some other magnets set the film's thinning and inner displacements and each slab's far face, which DFT holds as they are. r²SCAN+rVV10 in our DFT code (PAW, 480 eV, dipole correction) relaxed up to 6 Å on each side of the interface, and the same atoms of each slab alone, for up to three pairs of endings. The values are those of the pair with the highest work of separation less the cost of its two cuts, which is the potential's less what the bare slabs gain in DFT. Band edges are those of the unstrained bulk crystals in HSE06, plus any spin–orbit shift from r²SCAN in VASP, lined up by the atoms' potentials in each slab's middle, and followed to the interface along any field there.", "check_against_measurements": {"summary": "The valence offsets were compared with published measurements on 103 pairs, whatever face was measured, and the conduction offsets on 40, many of them derived from measured gaps. They were 0.91 and 0.93 eV off (root mean square). Half of the valence offsets were within 0.38 eV, but 19 missed by over 1 eV, and the worst by 3.9 eV. Sorted afterwards, those with a face that is said to be made neutral by a partly filled plane, or with a warning of a field, did no better than predicting no change, and those with a gap of over 6 eV were about 1.2 eV off. The work and the dipole are unchecked. About a fifth of the library was added after this comparison: most of its magnets, ordered alloys and semimetals, every crystal of over 24 atoms, and those with Pr, Nd or a noble gas.", "properties": {"valence offset": {"bar": "missed, with a mean error in a change of 0.92 eV, against a bar of 0.35 and 1.76 for predicting no change", "least_change_taken_as_resolved": "0.95 eV"}, "conduction offset": {"bar": "missed, with a mean error in a change of 0.70 eV, against a bar of 0.35 and 1.42 for predicting no change", "least_change_taken_as_resolved": "0.95 eV"}}}, "known_limit": "Our DFT code often warns that a k-mesh, which is shifted off Γ, lacks the crystal's symmetry. For 107 bulk crystals with that warning, the HSE06 gaps were within 0.1 eV of VASP's. Its effect on the slabs is untested.", "warnings": ["Nothing tests how far the two crystals would react in time, or whether this interface could be grown. Other faces, endings or oxygen contents can give very different values."], "caution": "Some of these results are doubtful; see the notes after them.", "substrate": {"formula": "CaO2", "space_group": "I4/mmm", "lattice_lengths_A": [3.273, 3.273, 6.634], "face": "(001)", "cells_in_the_ending": 1, "outer_planes_before_relaxing": "O, Ca at 0.8 Å, O at 1.5 Å", "on_the_relaxed_bare_face": "each element's outermost atom lies at a depth of 0.0 Å for O and 0.8 Å for Ca", "hse06_gap_eV": 5.11, "r2scan_rvv10_gap_without_spin_orbit_coupling_eV": 3.51, "spin_orbit_coupling_included": false, "bare_ionisation_energy_eV": 6.45, "bare_electron_affinity_eV": 1.34}, "film": {"formula": "AgInTe2", "space_group": "I-42d", "lattice_lengths_A": [6.496, 6.496, 12.691], "face": "(001)", "cells_in_the_ending": 1, "outer_planes_before_relaxing": "Te, AgIn at 1.6 Å (the cut goes through a plane of Te₂, and leaves it partly filled, with Te)", "on_the_relaxed_bare_face": "each element's outermost atom lies at a depth of 0.0 Å for Te, 1.9 Å for Ag and 2.1 Å for In", "note": "The lattice lengths are the unstrained crystal's, and the bare levels the strained film's.", "hse06_gap_eV": 0.8, "r2scan_rvv10_gap_without_spin_orbit_coupling_eV": 0.55, "spin_orbit_coupling_included": true, "bare_ionisation_energy_eV": 5.76, "bare_electron_affinity_eV": 4.96}, "fit": "1 cell of AgInTe₂(001) on 4 of CaO₂(001), with [100] along [100], in 42.9 Å² and 100 atoms; the film is strained by +0.8% and +0.8% in the plane and −1.1% along its normal", "values": {"valence_offset_eV": 1.94, "conduction_offset_eV": -2.37, "work_of_separation_J_per_m2": 0.72, "shortest_distance_across_A": 2.12, "interface_dipole_eV": 1.25, "alignment": "straddling (type I), with the lower conduction edge in AgInTe₂ and the higher valence edge in AgInTe₂"}, "standard_errors": {}, "definitions": {"valence_offset_eV": "The film's valence edge less the substrate's.", "conduction_offset_eV": "The film's conduction edge less the substrate's.", "work_of_separation_J_per_m2": "The energy to part the interface into two relaxed slabs, with the film still strained.", "shortest_distance_across_A": "The shortest distance between an atom of the substrate and one of the film.", "interface_dipole_eV": "How far joining raises the film's levels against the substrate's, from where a common vacuum level puts them."}, "search": ["the learned potential PET-MAD, with D3's dispersion, relaxed 32 placings, and has a work of separation of 0.65 J/m² for this one", "CaO₂ ends, before relaxing and in one cell of its face, in O, Ca at 0.8 Å, O at 1.5 Å", "AgInTe₂ ends, before relaxing and in one cell of its face, in Te, AgIn at 1.6 Å (the cut goes through a plane of Te₂, and leaves it partly filled, with Te)"], "other_endings": [], "bonding": "shortest distance across 2.12 Å (In–O, the film's atom first); contacts within 1.17 times their covalent radii and 0.7 Å of both atoms' shortest: In–O 4.7 per nm² at 2.12–2.17 Å, Te–O 2.3 per nm² at 2.14 Å", "structure": {"cell_A": [[6.546, 0.0, 0.0], [0.0, 6.546, 0.0], [0.0, 0.0, 56.0]], "symbols": "O Ca O O Ca O O Ca O O Ca O O Ca O O Ca O O Ca O O Ca O O Ca O O Ca O O Ca O O Ca O O Ca O O Ca O O Ca O O Ca O O Ca O O Ca O O Ca O O Ca O O Ca O O Ca O O Ca O O Ca O Te Ag In Te Te Ag In Te Te Ag In Te Te Ag In Te Te Ag In Te Te Ag In Te Te Ag In Te", "substrate_atoms": 72, "positions_from_the_learned_potential_A": [[6.54, 6.54, 7.04], [1.63, 1.63, 7.86], [6.55, 6.54, 8.55], [1.62, 1.64, 10.4], [6.54, 0.0, 11.16], [1.64, 1.64, 11.9], [0.0, 0.0, 13.71], [1.64, 1.64, 14.46], [0.0, 0.0, 15.22], [1.64, 1.64, 17.03], [0.0, 0.0, 17.78], [1.64, 1.64, 18.53], [0.0, 0.0, 20.35], [1.65, 1.61, 21.02], [0.04, 0.02, 21.85], [1.65, 1.56, 23.81], [6.5, 6.45, 24.42], [1.73, 1.63, 25.33], [6.54, 3.26, 7.04], [1.63, 4.9, 7.86], [6.55, 3.27, 8.55], [1.62, 4.91, 10.4], [6.54, 3.27, 11.16], [1.64, 4.91, 11.9], [0.0, 3.27, 13.71], [1.64, 4.91, 14.46], [0.0, 3.27, 15.22], [1.64, 4.91, 17.03], [0.0, 3.27, 17.78], [1.64, 4.91, 18.53], [0.0, 3.27, 20.35], [1.64, 4.91, 20.98], [0.02, 3.14, 21.83], [1.56, 4.92, 23.55], [0.03, 3.28, 24.16], [1.6, 4.82, 25.06], [3.27, 6.54, 7.04], [4.91, 1.63, 7.86], [3.27, 6.54, 8.55], [4.9, 1.64, 10.4], [3.26, 0.0, 11.16], [4.91, 1.64, 11.9], [3.27, 0.0, 13.71], [4.91, 1.64, 14.46], [3.27, 0.0, 15.22], [4.91, 1.64, 17.03], [3.27, 0.0, 17.78], [4.91, 1.64, 18.53], [3.27, 0.0, 20.35], [4.92, 1.62, 20.9], [3.33, 0.04, 21.84], [4.89, 1.57, 24.08], [3.24, 6.4, 24.25], [4.97, 2.25, 25.42], [3.27, 3.26, 7.04], [4.91, 4.9, 7.86], [3.27, 3.27, 8.55], [4.9, 4.91, 10.4], [3.26, 3.27, 11.16], [4.91, 4.91, 11.9], [3.27, 3.27, 13.71], [4.91, 4.91, 14.46], [3.27, 3.27, 15.22], [4.91, 4.91, 17.03], [3.27, 3.27, 17.78], [4.91, 4.91, 18.53], [3.27, 3.27, 20.35], [4.94, 4.89, 21.39], [3.3, 3.17, 21.84], [4.93, 4.87, 23.79], [3.26, 3.3, 24.16], [4.17, 6.21, 26.38], [4.73, 1.23, 48.96], [2.9, 1.68, 47.09], [5.4, 6.37, 46.81], [4.06, 4.2, 45.67], [0.93, 1.04, 45.36], [5.68, 2.76, 43.94], [2.56, 5.81, 43.91], [4.2, 0.95, 42.36], [0.9, 4.21, 42.36], [5.82, 5.85, 40.78], [2.55, 2.58, 40.79], [0.92, 0.92, 39.21], [4.18, 4.23, 39.22], [2.55, 5.85, 37.64], [5.82, 2.58, 37.65], [0.93, 4.22, 36.08], [4.17, 0.94, 36.08], [2.55, 2.58, 34.51], [5.82, 5.85, 34.51], [4.19, 4.2, 32.94], [0.9, 0.96, 32.94], [5.82, 2.65, 31.35], [2.45, 5.79, 31.33], [4.31, 0.83, 29.88], [1.36, 3.72, 29.83], [5.5, 4.85, 29.34], [3.73, 1.61, 27.13], [3.4, 4.63, 27.57]], "relaxed_positions_A": [[6.54, 6.54, 7.04], [1.63, 1.63, 7.86], [6.55, 6.54, 8.55], [1.62, 1.64, 10.4], [6.54, 0.0, 11.16], [1.64, 1.64, 11.9], [0.0, 0.0, 13.71], [1.64, 1.64, 14.46], [0.0, 0.0, 15.22], [1.64, 1.64, 17.03], [0.0, 0.0, 17.78], [1.64, 1.64, 18.53], [0.0, 0.0, 20.35], [1.64, 1.61, 21.09], [0.02, 0.05, 21.84], [1.54, 1.52, 23.76], [6.42, 6.44, 24.59], [1.77, 1.59, 25.25], [6.54, 3.26, 7.04], [1.63, 4.9, 7.86], [6.55, 3.27, 8.55], [1.62, 4.91, 10.4], [6.54, 3.27, 11.16], [1.64, 4.91, 11.9], [0.0, 3.27, 13.71], [1.64, 4.91, 14.46], [0.0, 3.27, 15.22], [1.64, 4.91, 17.03], [0.0, 3.27, 17.78], [1.64, 4.91, 18.53], [0.0, 3.27, 20.35], [1.63, 4.91, 21.02], [-0.02, 3.16, 21.82], [1.5, 4.95, 23.54], [0.0, 3.27, 24.14], [1.59, 4.81, 25.04], [3.27, 6.54, 7.04], [4.91, 1.63, 7.86], [3.27, 6.54, 8.55], [4.9, 1.64, 10.4], [3.26, 0.0, 11.16], [4.91, 1.64, 11.9], [3.27, 0.0, 13.71], [4.91, 1.64, 14.46], [3.27, 0.0, 15.22], [4.91, 1.64, 17.03], [3.27, 0.0, 17.78], [4.91, 1.64, 18.53], [3.27, 0.0, 20.35], [4.92, 1.62, 20.88], [3.31, 0.07, 21.84], [4.86, 1.57, 24.07], [3.19, 6.42, 24.24], [4.97, 2.27, 25.39], [3.27, 3.26, 7.04], [4.91, 4.9, 7.86], [3.27, 3.27, 8.55], [4.9, 4.91, 10.4], [3.26, 3.27, 11.16], [4.91, 4.91, 11.9], [3.27, 3.27, 13.71], [4.91, 4.91, 14.46], [3.27, 3.27, 15.22], [4.91, 4.91, 17.03], [3.27, 3.27, 17.78], [4.91, 4.91, 18.53], [3.27, 3.27, 20.35], [4.93, 4.91, 21.46], [3.27, 3.2, 21.83], [4.88, 4.86, 23.77], [3.21, 3.27, 24.18], [4.41, 6.25, 26.29], [5.08, 1.26, 48.9], [3.25, 1.71, 47.03], [5.74, 6.4, 46.74], [4.4, 4.23, 45.61], [1.27, 1.07, 45.3], [6.02, 2.79, 43.87], [2.91, 5.84, 43.84], [4.55, 0.98, 42.29], [1.24, 4.24, 42.29], [6.17, 5.88, 40.72], [2.89, 2.61, 40.72], [1.26, 0.96, 39.15], [4.52, 4.26, 39.15], [2.9, 5.89, 37.58], [6.17, 2.61, 37.58], [1.28, 4.25, 36.02], [4.52, 0.97, 36.01], [2.9, 2.61, 34.44], [6.17, 5.88, 34.45], [4.54, 4.23, 32.87], [1.25, 0.99, 32.87], [6.17, 2.7, 31.33], [2.81, 5.83, 31.25], [4.8, 0.78, 29.86], [1.71, 3.74, 29.73], [5.81, 4.76, 29.14], [4.04, 1.57, 27.23], [3.62, 4.62, 27.44]], "largest_force_eV_per_A": 0.072}, "notes_on_the_results": {"warnings": ["AgInTe₂'s bare levels, and so the dipole, are those of its partly filled plane, and may be far from a real surface's. So may the line-up, where the crystals hardly bond.", "The joined cell has rearranged, moving an atom of O in CaO₂ by 1.8 Å and an atom of In in AgInTe₂ by 1.8 Å, and another search could end elsewhere.", "The crystals have begun to react or mix, and the values include that. These atoms have lost at least half of their shortest bonds to their own crystal, and are bonded to the other: 1 O of CaO₂ (from O to In)."]}, "run_times": ["structure search with the learned potential PET-MAD and D3 (100 atoms): 217 s on 16 vCPUs (AMD EPYC).", "r²SCAN+rVV10 potentials and edges of a bulk crystal in our DFT code, 2 runs (3 to 8 atoms): 4 to 6 s each on 16 vCPUs (AMD EPYC).", "HSE06 band edges of a bulk crystal in our DFT code, 2 runs (3 to 8 atoms): 6 to 16 s each on 16 vCPUs (AMD EPYC).", "r²SCAN+rVV10 relaxation of a slab in our DFT code, 3 runs (28 to 100 atoms): 46 to 661 s each on 16 vCPUs (AMD EPYC).", "r²SCAN+rVV10 single point of a slab in our DFT code, 3 runs (28 to 100 atoms): 28 to 169 s each on 16 vCPUs (AMD EPYC, Intel Xeon)."]}